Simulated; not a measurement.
{"formula": "BeS", "space_group": "P6_3mc", "property": "orbital make-up of the electronic states", "method": {"name": "r²SCAN, with Löwdin's projections of the states", "program": "our DFT code", "known_error": "In our tests on 61 crystals, our DFT code and VASP agreed within 0.05 eV on a centre and 1 point on a share nine times in ten, but another choice of orbitals often changes a share by 10 to 60% of itself, and typically moves a centre by 0.1 eV, or by 0.3 for an early metal's d and 0.7 for a metal's p."}, "notes": ["Our DFT code projects the states on free atoms' orbitals, made orthogonal by Löwdin's method, and our own script averages over energy, so counts and shares are approximate.", "A shell's centre is the mean energy of the middle 80% of its filled states, over all its element's atoms, and its marks are the means around their 10% and 90% points. Its count includes its share of the bonds, so a formally empty shell has one too.", "Energies are from the valence-band top, and states are counted down to −17 eV. A shell may have gaps between its marks, so its centre is a mean and needn't be a level. Weight in a distant band can pull a mark far out, and the centre too.", "The shares of the highest filled and the lowest empty state are means over any states that are degenerate with them. Those within 0.3 eV can differ, since a flatter band nearby can outweigh that state.", "The remaining notes are on the crystal's structure and ground state.", "The gap in r²SCAN is typically 20 to 30% too narrow, by our tests."], "caution": "Some of these results are doubtful; see the notes after them.", "values": {"filled_shells": {"S 3p": {"electrons_per_atom": 4.5, "centre_eV": -2.75, "lower_mark_eV": -4.9, "upper_mark_eV": -0.9}}, "shares_within_0.3_eV_of_the_valence_band_top_percent": {"S 3p": 90, "the rest": 10}, "shares_within_0.3_eV_of_the_conduction_band_bottom_percent": {"S 3p": 2, "the rest": 98}, "shares_of_the_highest_filled_state_percent": {"S 3p": 93, "the rest": 7}, "shares_of_the_lowest_empty_state_percent": {"S 3p": 1, "the rest": 99}}, "structure": {"cell": {"a": 3.442, "c": 39.393}, "sites": [["Be", "2a", 0, 0, 0], ["Be", "2a", 0, 0, 0.2141], ["Be", "2b", "1/3", "2/3", 0.0714], ["Be", "2b", "1/3", "2/3", 0.2855], ["Be", "2b", "1/3", "2/3", 0.4286], ["Be", "2b", "1/3", "2/3", 0.6428], ["Be", "2b", "1/3", "2/3", 0.857], ["S", "2a", 0, 0, 0.0535], ["S", "2a", 0, 0, 0.2677], ["S", "2b", "1/3", "2/3", 0.1249], ["S", "2b", "1/3", "2/3", 0.339], ["S", "2b", "1/3", "2/3", 0.4821], ["S", "2b", "1/3", "2/3", 0.6963], ["S", "2b", "1/3", "2/3", 0.9107]], "relaxed_in": "r²SCAN", "starting_structure": "a guess, made by putting other elements into another crystal's structure, and relaxing or resizing it with learned potentials"}, "ground_state": {"method": "r²SCAN", "program": "our DFT code", "energy_above_hull_meV_per_atom": 0, "magnetic_order": "none"}, "notes_on_the_results": {"notes": ["The rest of the states lies in shells that aren't named, such as most elements' outer s, or in no orbital, as between the atoms. At the conduction-band bottom it is so large that the named shells are a poor description."]}, "run_times": {"this_property": ["Our DFT code, r²SCAN single point with density of states (28 atoms, 243 k-points, 1,083-point k-mesh for the density of states): 36 s on 16 vCPUs (AMD EPYC)."]}}